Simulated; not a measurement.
{"series": "Ordered monolayers: R = octyl; bare Ru(10-10); 4.36 molecules per nm²", "what_changes": "the head", "about": "These values are gathered from the members' own records, and the series may have further members that aren't given here. A pair of members is compared in the methods that have both. The methods disagree on it if two put it in opposite orders, each by more than any stated margin, and it's otherwise too close to tell if one is within that margin. Signs are counted likewise. A percentage is null where the mean size is within the margin. Agreement between methods doesn't show that they're right.", "quantities": [{"quantity": "the energy of the equation, per molecule, in eV", "methods_and_checks": ["Plane-wave PAW DFT in VASP 6.6.1, at 0 K with no vibrations. rev-vdW-DF2 relaxed the structures, and r²SCAN+rVV10, optB88-vdW and BEEF-vdW are single points on those. These calculations missed our marks against measured monolayers, as their changes of work function are off by 69 to 87%, mostly too negative, and their energies are unchecked. A second, harder search of 55 random layers found a packing over 0.1 eV lower for 3 of them, by up to 0.3 eV (16%). It moved their changes of work function, which depend strongly on the packing, by about 0.14 eV (12%) on average, and by up to 1.6 eV."], "members": [{"member": "R–COOH → RCOO* + ½ H₂", "rev-vdW-DF2": -2.44, "r²SCAN+rVV10": -2.58, "optB88-vdW": -2.79, "BEEF-vdW": -2.07}, {"member": "R–PO(OH)₂ → RPO₃H* + ½ H₂", "rev-vdW-DF2": -2.97, "r²SCAN+rVV10": -3.18, "optB88-vdW": -3.36, "BEEF-vdW": -2.49}, {"member": "R–SH → RS* + ½ H₂", "rev-vdW-DF2": -3.0, "r²SCAN+rVV10": -3.14, "optB88-vdW": -3.22, "BEEF-vdW": -2.47}], "agreement": {"margin": 0.1, "all methods": {"on_each_member's_sign": {"agree": 3, "disagree": 0}, "on_each_pair's_order": {"agree": 2, "disagree": 0, "too_close_to_tell": 1}}, "r²SCAN+rVV10 against rev-vdW-DF2": {"on_each_member's_sign": {"agree": 3, "disagree": 0}, "on_each_pair's_order": {"agree": 2, "disagree": 0, "too_close_to_tell": 1}, "mean_difference": -0.163, "mean_absolute_difference_as_percent_of_the_mean_size": 5.8, "mean_absolute_difference_in_changes_between_members_as_percent_of_their_mean_size": 12.5}, "optB88-vdW against rev-vdW-DF2": {"on_each_member's_sign": {"agree": 3, "disagree": 0}, "on_each_pair's_order": {"agree": 2, "disagree": 0, "too_close_to_tell": 1}, "mean_difference": -0.32, "mean_absolute_difference_as_percent_of_the_mean_size": 11.4, "mean_absolute_difference_in_changes_between_members_as_percent_of_their_mean_size": 30.4}, "BEEF-vdW against rev-vdW-DF2": {"on_each_member's_sign": {"agree": 3, "disagree": 0}, "on_each_pair's_order": {"agree": 2, "disagree": 0, "too_close_to_tell": 1}, "mean_difference": 0.46, "mean_absolute_difference_as_percent_of_the_mean_size": 16.4, "mean_absolute_difference_in_changes_between_members_as_percent_of_their_mean_size": 28.6}}}, {"quantity": "the change of work function, in eV", "methods_and_checks": ["Plane-wave PAW DFT in VASP 6.6.1, at 0 K with no vibrations. rev-vdW-DF2 relaxed the structures, and r²SCAN+rVV10, optB88-vdW and BEEF-vdW are single points on those. These calculations missed our marks against measured monolayers, as their changes of work function are off by 69 to 87%, mostly too negative, and their energies are unchecked. A second, harder search of 55 random layers found a packing over 0.1 eV lower for 3 of them, by up to 0.3 eV (16%). It moved their changes of work function, which depend strongly on the packing, by about 0.14 eV (12%) on average, and by up to 1.6 eV."], "members": [{"member": "R–COOH → RCOO* + ½ H₂", "rev-vdW-DF2": -1.41, "r²SCAN+rVV10": -1.37, "optB88-vdW": -1.37, "BEEF-vdW": -1.21}, {"member": "R–PO(OH)₂ → RPO₃H* + ½ H₂", "rev-vdW-DF2": -1.57, "r²SCAN+rVV10": -1.49, "optB88-vdW": -1.53, "BEEF-vdW": -1.36}, {"member": "R–SH → RS* + ½ H₂", "rev-vdW-DF2": -1.1, "r²SCAN+rVV10": -1.01, "optB88-vdW": -1.06, "BEEF-vdW": -0.92}], "agreement": {"margin": 0.3, "all methods": {"on_each_member's_sign": {"agree": 3, "disagree": 0}, "on_each_pair's_order": {"agree": 1, "disagree": 0, "too_close_to_tell": 2}}, "r²SCAN+rVV10 against rev-vdW-DF2": {"on_each_member's_sign": {"agree": 3, "disagree": 0}, "on_each_pair's_order": {"agree": 2, "disagree": 0, "too_close_to_tell": 1}, "mean_difference": 0.07, "mean_absolute_difference_as_percent_of_the_mean_size": 5.1, "mean_absolute_difference_in_changes_between_members_as_percent_of_their_mean_size": 10.6}, "optB88-vdW against rev-vdW-DF2": {"on_each_member's_sign": {"agree": 3, "disagree": 0}, "on_each_pair's_order": {"agree": 2, "disagree": 0, "too_close_to_tell": 1}, "mean_difference": 0.04, "mean_absolute_difference_as_percent_of_the_mean_size": 2.9, "mean_absolute_difference_in_changes_between_members_as_percent_of_their_mean_size": 0.0}, "BEEF-vdW against rev-vdW-DF2": {"on_each_member's_sign": {"agree": 3, "disagree": 0}, "on_each_pair's_order": {"agree": 1, "disagree": 0, "too_close_to_tell": 2}, "mean_difference": 0.197, "mean_absolute_difference_as_percent_of_the_mean_size": 14.5, "mean_absolute_difference_in_changes_between_members_as_percent_of_their_mean_size": 6.4}}}]}